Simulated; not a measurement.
{"what": "One H atom of 5 eV hits bare Si(100), with buckled dimers (p(2×2)), along the normal, as an ion from a plasma would", "aimed_at": "a point 0.1 Å from the highest Si atom", "series": "Other records change one of the energy, the projectile, the angle, the aim and the surface.", "method": "Born–Oppenheimer dynamics on r²SCAN forces from plane-wave PAW DFT in VASP, at a cutoff of 400 eV, with the PAW files Si_GW and H_GW, the Γ point, Gaussian smearing of 0.08 eV and no dipole correction. Our script moved the atoms by velocity Verlet, with a varying time step. The slab was relaxed in r²SCAN, to forces of 0.04 eV/Å, and starts at rest, with no thermal or zero-point motion. The H arrives as a neutral atom with 5 eV far from the surface, and stands for an ion that has been neutralised on its way in. It starts spin-polarised, and the total spin is free to change. The atoms at the slab's back are on weak springs, with friction and a mass of at least 16 daltons, so that they take up the shock as a deep solid would. Atoms over 6.1 Å to the side of the first contact have a weaker friction, which takes up what would have spread sideways, unless the projectile has touched them or they're off their sites. Spin-polarised states are tried as atoms come loose. They're also tried every 70 steps while a bond is broken. If a trial's state is lower, and the atom or group that gains the moment is loose, that gets the difference back as motion, having been pulled back by too high a state. Otherwise the difference is lost. Whatever comes clear of the slab is taken out of the cell, and its energy is corrected for the rest of its way by calculating it and the slab apart. The run ends 60 fs after the last atom had 1 eV or was on its way out, or at a limit of time or steps. It goes on for up to 510 fs after the hardest collision while a halogen, or a projectile heavier than He, is driven in and most of the energy is potential, since it may then rebound. If a bond has changed, an atom other than H is over 2 Å from its place, or the slab has gained or lost an atom, it's then relaxed with its back held, which is a sudden quench.", "surface": "The slab was cut from the bulk crystal, with 7 atomic layers and an H-capped back. The lowest 2 layers and their H are held. The p(2×2) buckling stands in for the real face's closely related c(4×2). For this impact it was repeated sideways, to 2 times the area and thickened by 2.7 Å of its crystal. The cell is Si₁₄₄H₃₂, over 236 Å², and 11.9 Å thick. Here only 64 atoms count as its back, and the rest are free.", "known_errors": "This is one trajectory, and no yield or mean. The first collision changes smoothly with the aim and the energy, but what leaves and what damage stays can change wholly with a shift of a few tenths of an Å, as a real surface's vibrations would bring. The surface is undamaged, where one under a plasma is soon disordered. The electrons stay in their ground state, so an ion's neutralisation energy and any heating of the electrons are left out. The usual cells' sizes and frictions were tested with the learned potential NEP89 and a ZBL repulsion, on 780 impacts of Ar at 25 to 75 eV on 13 surfaces, against cells of about 800 to 1,500 atoms, which for the amorphous ones were wider but no deeper. The projectile's fate was the same in 97%, and the energy that it kept differed by a mean 0.4% of the impact's. Where either cell lost an atom off its top, both lost as many in about 70%. The counts of broken bonds differed by 28% of their mean. This sort of impact hasn't been checked against measurements.", "depths": "Depths count down from the host's top, which is the highest atom of its own elements in the slab at rest, outside any loose molecule, and are negative above that. Bonds are judged by distance.", "first_atoms_near_the_line_of_flight_in_r²SCAN": [{"atom": "Si", "depth_Å": 0.01, "off_the_line_by_Å": 0.1, "bonded_to": "3 Si", "its_shortest_bond_Å": 2.32}, {"atom": "Si", "depth_Å": 1.45, "off_the_line_by_Å": 1.82, "bonded_to": "4 Si", "its_shortest_bond_Å": 2.33}, {"atom": "Si", "depth_Å": 1.45, "off_the_line_by_Å": 1.99, "bonded_to": "4 Si", "its_shortest_bond_Å": 2.33}, {"atom": "Si", "depth_Å": 4.31, "off_the_line_by_Å": 1.22, "bonded_to": "4 Si", "its_shortest_bond_Å": 2.33}], "outcome_in_r²SCAN": "The H is reflected, and keeps 4.00 eV (79.9% of its energy). Nothing else leaves within 76 fs. No bond is left broken or new.", "the_trajectory_in_r²SCAN": {"fs": 76, "steps": 78, "the_projectile's_greatest_depth_Å": -0.9, "its_closest_approaches_Å": {"Si": 0.91}, "what_came_clear": [{"what": "H", "through": "the top", "clear_after_fs": 15, "kinetic_energy_far_away_eV": 4.0, "degrees_from_the_normal": 12, "turned_by_degrees": 168, "cost_of_the_rest_of_its_way_when_taken_out_eV": 0.1}], "greatest_kinetic_energy_of_one_of_the_slab's_atoms_eV": {"Si": {"in_the_trajectory": 1.05, "from_a_head-on_collision_of_two_free_atoms": 0.67}}, "where_the_energy_is_at_the_end_eV": {"the_motion_of_all_that_left": 4.0, "the_motion_of_all_that_stayed": 0.55, "potential_energy": 0.43, "taken_up_by_friction": 0.0, "lost_by_the_total's_error": 0.01}, "some_steps": {"columns": ["fs", "the projectile's depth, Å", "its kinetic energy, eV", "its nearest atom, Å", "the slab's kinetic energy, eV", "the potential energy, eV"], "rows": [[0.3, -3.06, 5.13, "Si 3.07", 0.0, -0.13], [2.3, -2.43, 5.57, "Si 2.44", 0.0, -0.57], [4.1, -1.79, 7.3, "Si 1.80", 0.0, -2.31], [5.8, -1.16, 6.38, "Si 1.17", 0.01, -1.43], [6.9, -0.9, 0.12, "Si 0.91", 0.22, 4.74], [8.7, -1.29, 6.66, "Si 1.35", 1.05, -2.73], [10.5, -1.9, 5.77, "Si 2.02", 1.03, -1.8], [12.5, -2.51, 4.42, "Si 2.69", 0.95, -0.36], [14.7, -3.13, 4.1, "Si 3.38", 0.91, -0.01], [57.7, null, null, null, 0.7, 0.28]]}}, "the_hardest_collision": {"about": "The step with the greatest force on the projectile, before anything had left. Its potential energy counts from the slab at rest and the projectile far away, and is a single point in each method on r²SCAN's structures. ", "fs": 6.9, "depth_Å": -0.9, "nearest_atom": "Si", "distance_Å": 0.91, "r²SCAN_force_eV_per_Å": 40.8, "the_projectile's_kinetic_energy_eV": 0.12, "potential_energy_eV": {"r²SCAN": 4.74, "r²SCAN+rVV10": 4.73, "PBEsol": 4.84, "RPBE": 5.05}, "the_methods'_spread": "0.32 eV, which is 6% of the impact's energy"}, "starting_structure": {"about": "36 atoms at and beneath the first contact, relaxed in r²SCAN. All places are in Cartesian Å, with x and y from the aim, and z from the host's top. The line of flight crosses x = y = 0 at z = -0.01.", "cell": [[10.872, 10.872, 0.0], [-10.872, 10.872, 0.0], [0.0, 0.0, 25.9]], "r²SCAN_gap_on_these_k-points_eV": 0.43, "atoms": ["Si 4.44 0.87 0.00", "Si -1.00 -4.56 0.00", "Si -1.00 6.31 0.00", "Si -0.09 -0.03 -0.01", "Si -3.97 3.84 -0.70", "Si 1.47 -1.60 -0.71", "Si 2.88 2.43 -0.71", "Si -2.56 -3.00 -0.71", "Si 0.66 -3.66 -1.43", "Si -4.78 1.78 -1.43", "Si 6.10 1.78 -1.43", "Si 3.53 -0.79 -1.44", "Si -1.91 4.65 -1.43", "Si 0.82 1.62 -1.45", "Si -1.75 -0.95 -1.45", "Si 3.69 4.49 -1.45", "Si -4.62 -3.81 -1.45", "Si -0.55 3.14 -2.67", "Si -3.26 0.42 -2.67", "Si 4.89 -2.30 -2.68", "Si 2.17 -5.02 -2.67", "Si 2.18 0.41 -2.98", "Si -0.54 -2.30 -2.98", "Si 4.90 3.13 -2.98", "Si -3.26 -5.02 -2.98", "Si -1.93 1.80 -4.08", "Si 0.84 4.47 -4.08", "Si -4.60 -0.96 -4.08", "Si 3.51 -3.64 -4.08", "Si 0.79 -0.92 -4.31", "Si 3.55 1.75 -4.31", "Si -1.88 -3.68 -4.31", "Si -0.60 0.47 -5.55", "Si 2.19 -2.32 -5.55", "Si 2.16 3.15 -5.55", "Si -3.28 -2.28 -5.55"]}, "run_times": ["r²SCAN relaxation in VASP (176 atoms): 1,310 s on 32 vCPUs (Intel Xeon).", "single points of a free atom or molecule in VASP, in several spin states (r²SCAN) (1 atoms): 30 s on 16 vCPUs (AMD EPYC).", "a leg of a r²SCAN trajectory in VASP, 2 runs (177 atoms): 7,041 to 7,487 s each on 32 vCPUs (AMD EPYC).", "single points in VASP (r²SCAN, r²SCAN+rVV10, PBEsol, RPBE), 2 runs (176 to 177 atoms): 286 to 600 s each on 32 vCPUs (AMD EPYC).", "single points of a free atom or molecule in VASP, in several spin states (r²SCAN, r²SCAN+rVV10, PBEsol, RPBE) (1 atoms): 65 s on 16 vCPUs (AMD EPYC).", "r²SCAN single point in VASP, with Bader's charges by critic2 (176 atoms): 283 s on 32 vCPUs (AMD EPYC)."]}